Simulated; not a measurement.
{"formula": "Ta4Nb4Pt", "space_group": "I4/mmm", "property": "orbital make-up of the electronic states", "method": {"name": "r²SCAN, with Löwdin's projections of the states", "program": "our DFT code", "known_error": "In our tests on 61 crystals, our DFT code and VASP agreed within 0.05 eV on a centre and 1 point on a share nine times in ten, but another choice of orbitals often changes a share by 10 to 60% of itself, and typically moves a centre by 0.1 eV, or by 0.3 for an early metal's d and 0.7 for a metal's p."}, "notes": ["Our DFT code projects the states on free atoms' orbitals, made orthogonal by Löwdin's method, and our own script averages over energy, so counts and shares are approximate.", "A shell's centre is the mean energy of the middle 80% of its filled states, over all its element's atoms, and its marks are the means around their 10% and 90% points. Its count includes its share of the bonds, so a formally empty shell has one too.", "Energies are from the Fermi level, and states are counted down to −12 eV, or −17 for Ta 5d and Nb 4d. A shell may have gaps between its marks, so its centre is a mean and needn't be a level. Weight in a distant band can pull a mark far out, and the centre too.", "Densities of states are of both spins, and are converged to about 5%, except beside narrow peaks and in dips. Those at the Fermi level are averaged over about 0.1 eV, so beside a steep edge they take in its tail.", "The rest of the states lies in shells that aren't named, such as most elements' outer s, or in no orbital, as between the atoms. Most metals' empty p shells aren't projected on, so their neighbours' counts and shares take in part of that weight.", "These states are calculated without spin–orbit coupling, which would split Pt 5d and Ta 5d."], "structure": {"cell": {"a": 9.709, "c": 3.36}, "sites": [["Ta", "8h", 0.3342, 0.3342, 0], ["Nb", "8i", 0.3313, 0, 0], ["Pt", "2a", 0, 0, 0]], "relaxed_in": "r²SCAN", "starting_structure": "a guess, made by putting other elements into another crystal's structure, and relaxing or resizing it with learned potentials"}, "values": {"filled_shells": {"Ta 5d": {"electrons_per_atom": 3.9, "centre_eV": -2.07, "lower_mark_eV": -4.6, "upper_mark_eV": -0.5}, "Nb 4d": {"electrons_per_atom": 4.3, "centre_eV": -1.75, "lower_mark_eV": -3.7, "upper_mark_eV": -0.4}, "Pt 5d": {"electrons_per_atom": 8.8, "centre_eV": -4.41, "lower_mark_eV": -5.4, "upper_mark_eV": -2.1}}, "states_at_the_fermi_level_per_eV_per_atom": 0.72, "mean_states_per_eV_per_atom_in_ranges_from_the_fermi_level": {"−1.5 to 0 eV": 1.19, "−0.3 to 0 eV": 0.82, "0 to 0.3 eV": 0.62, "0 to 1.5 eV": 0.68}, "shares_at_the_fermi_level_percent": {"Nb 4d": 43, "Ta 5d": 38, "Pt 5d": 2, "the rest": 16}, "states_at_the_fermi_level_per_eV_per_atom_of_its_element": {"Ta 5d": 0.62, "Nb 4d": 0.7, "Pt 5d": 0.15}}, "ground_state": {"method": "r²SCAN", "program": "our DFT code", "energy_above_hull_meV_per_atom": 0, "magnetic_order": "none"}, "notes_on_the_results": {"notes": ["Within 1.5 eV of the Fermi level the density of states, per eV and atom and averaged over about 0.1 eV, is highest (1.52) at −0.55 eV. Within 1.5 eV of the Fermi level it is lowest (0.57) at +0.25 eV."]}, "run_times": {"this_property": ["Our DFT code, r²SCAN single point with density of states (9 atoms, 11×11×11 k-mesh, 21×21×21 k-mesh for the density of states): 46 s on 16 vCPUs (AMD EPYC)."]}}